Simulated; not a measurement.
{"material": "P2₁/c MoO₂(10-1) on P4₂/mnm CoF₂(101)", "family": "metals on semiconductors and insulators", "design": {"substrate": "CoF2", "film": "MoO2", "fit": 1}, "method": "One abrupt interface between two stoichiometric slabs in vacuum, at 0 K, with the film strained to the substrate. Indices are on the axes of each space group's standard setting. Each crystal was relaxed beforehand in r²SCAN+rVV10 in VASP. The learned potential PET-MAD ranked its faces and endings, and with D3 chose the arrangement, and but for magnetic metals and some other magnets set the film's thinning and inner displacements and each slab's far face, which DFT holds as they are. r²SCAN+rVV10 in our DFT code (PAW, 480 eV, dipole correction) relaxed up to 6 Å on each side of the interface, and the same atoms of each slab alone, for up to three pairs of endings. The values are those of the pair with the highest work of separation less the cost of its two cuts, which is the potential's less what the bare slabs gain in DFT. Band edges are those of the unstrained bulk crystals in HSE06, plus any spin–orbit shift from r²SCAN in VASP, lined up by the atoms' potentials in each slab's middle, and followed to the interface along any field there.", "check_against_measurements": {"summary": "The barriers were compared with published measurements on 249 pairs, whatever face was measured and with a pair's two barriers related by its measured gap, and were 0.45 eV off for electrons and 0.53 for holes (root mean square), with the largest misses on wide gaps. Their differences between two substrates under one metal beat predicting none, though for electrons only narrowly without the gaps of over 5 eV, but those between two metals on one substrate didn't: they were 0.44 eV off against 0.38, though 70% of those measured at 0.2 eV or more had the right sign. The works were compared with those of 62 pairs, mostly from liquid drops on ceramics or glass and then raised by 28% (the median by which the solid metals' calculated surface energies exceed their liquids' measured surface tensions), and were 0.76 J/m² too high on average, most of all on nitrides, SiC and diamond, and their differences were worse than predicting none (1.04 against 0.54 J/m²). The dipole is unchecked. Where two metals' barriers were calculated to differ by 0.65 eV or more, the measured difference was typically a third of that, so a ranking of metals is the calculation's, and may not hold in real contacts. The 25 electron barriers that were calculated at 0.6 eV or less, with 1.5 eV or more for holes, were 0.5 eV too low on average. About a fifth of the library was added after this comparison: most of its magnets, ordered alloys and semimetals, every crystal of over 24 atoms, and those with Pr, Nd or a noble gas. Eleven electron barriers with those metals, seven of them Cr's, were then 0.77 eV off, or 0.43 without Cr on BN, which was 2.2 eV too low. Three more were stopped unfinished.", "properties": {"electron barrier": {"bar": "missed, with an error in a change of substrate of 0.63 eV, against a bar of 0.40 and 1.31 for predicting no change", "least_change_taken_as_resolved": "0.65 eV"}, "hole barrier": {"bar": "missed, with an error in a change of substrate of 0.80 eV, against a bar of 0.40 and 1.71 for predicting no change", "least_change_taken_as_resolved": "0.8 eV"}}, "failed": {"a barrier's change between two metals on one substrate": "an error of 0.44 eV, against a bar of 0.40 and 0.38 for predicting no change", "work of separation": "an error in a change of 1.04 J/m², against a bar of 0.45 and 0.54 for predicting no change"}}, "known_limit": "Against measurements of liquid metals on crystals with a gap, this method's works of separation did worse than predicting no change. They are those of ideal, clean faces, and can be many times the measured ones, above all on diamond, SiC and nitrides.", "warnings": ["HSE06 can miss a magnet's gap by over 1 eV. It makes those of iron(III)'s and chromium(III)'s oxides too wide, and those of manganese(II)'s compounds too narrow.", "MoO₂ is taken to have no magnetic order, and so has no spin here, whether or not r²SCAN would give it a moment.", "Nothing tests how far the two crystals would react in time, or whether this interface could be grown. Other faces, endings or oxygen contents can give very different values."], "caution": "Some of these results are doubtful; see the notes after them.", "substrate": {"formula": "CoF2", "space_group": "P4_2/mnm", "lattice_lengths_A": [4.632, 4.632, 3.179], "face": "(101)", "cells_in_the_ending": 1, "outer_planes_before_relaxing": "F₂, Co₂ at 0.8 Å, F₂ at 1.6 Å, F₂ at 2.6 Å", "on_the_relaxed_bare_face": "each element's outermost atom lies at a depth of 0.0 Å for F and 0.8 Å for Co", "space_group_note": "The group is that without the spins. The cell was relaxed in a magnetic order of lower symmetry.", "hse06_gap_eV": 4.97, "r2scan_rvv10_gap_without_spin_orbit_coupling_eV": 1.71, "spin_orbit_coupling_included": false, "bare_ionisation_energy_eV": 7.57, "bare_electron_affinity_eV": 2.6}, "film": {"formula": "MoO2", "space_group": "P2_1/c", "lattice_lengths_A": [5.534, 4.865, 5.636], "face": "(10-1)", "cells_in_the_ending": 1, "outer_planes_before_relaxing": "O₂, Mo₂ at 1.1 Å, O₂ at 2.2 Å, O₂ at 2.5 Å (the cut goes through a plane of O₃, and leaves it partly filled, with O₂)", "on_the_relaxed_bare_face": "each element's outermost atom lies at a depth of 0.0 Å for O and 1.2 Å for Mo", "note": "The lattice lengths are the unstrained crystal's, and the bare levels the strained film's.", "bare_work_function_eV": 4.79}, "fit": "1 cell of MoO₂(10-1) on 1 of CoF₂(101), with [010] along [010], in 26.0 Å² and 72 atoms; the film is strained by +0.9% and −4.8% in the plane and +3.0% along its normal", "values": {"electron_barrier_eV": 2.77, "hole_barrier_eV": 2.2, "work_of_separation_J_per_m2": 2.3, "shortest_distance_across_A": 1.93, "interface_dipole_eV": -0.59}, "standard_errors": {}, "definitions": {"electron_barrier_eV": "The substrate's conduction edge less the Fermi level.", "hole_barrier_eV": "The Fermi level less the substrate's valence edge.", "work_of_separation_J_per_m2": "The energy to part the interface into two relaxed slabs, with the film still strained.", "shortest_distance_across_A": "The shortest distance between an atom of the substrate and one of the film.", "interface_dipole_eV": "How far joining raises the film's levels against the substrate's, from where a common vacuum level puts them."}, "search": ["the learned potential PET-MAD, with D3's dispersion, relaxed 32 placings, and has a work of separation of 2.06 J/m² for this one", "CoF₂ ends, before relaxing and in one cell of its face, in F₂, Co₂ at 0.8 Å, F₂ at 1.6 Å, F₂ at 2.6 Å", "MoO₂ ends, before relaxing and in one cell of its face, in O₂, Mo₂ at 1.1 Å, O₂ at 2.2 Å, O₂ at 2.5 Å (the cut goes through a plane of O₃, and leaves it partly filled, with O₂)", "the potential has no spin, and was given Zn in place of Co"], "other_endings": [], "bonding": "shortest distance across 1.93 Å (O–Co, the film's atom first); contacts within 1.17 times their covalent radii and 0.7 Å of both atoms' shortest: O–Co 7.7 per nm² at 1.93–1.96 Å, Mo–F 7.7 per nm² at 2.09–2.14 Å", "magnetism": ["bulk CoF₂ is antiferromagnetic, with 2.7 µB on Co, which came lowest from 7 collinear starts in VASP's r²SCAN before it was relaxed; longer and non-collinear orders weren't tried, and the real crystal's may differ", "in our DFT code's spheres, which differ from VASP's, its magnetic atoms nearest the interface have 2.5 µB on Co, against 2.5 µB on Co at the bare face; inside the slab they have 2.6 µB on Co", "CoF₂'s cells are counted as magnetic ones, and its slab's moments needn't cancel", "with spins started as in the bulk, the joined cell has 0.7 µB, and its parts 0.0"], "moments_of_the_structures_atoms_bohr_magnetons": [-0.0, 0.0, 2.52, -2.52, -0.02, 0.02, -0.03, 0.03, 2.58, -2.58, -0.02, 0.02, -0.02, 0.02, 2.58, -2.58, -0.02, 0.02, -0.02, 0.02, 2.58, -2.58, -0.02, 0.02, -0.02, 0.02, 2.58, -2.58, -0.02, 0.02, -0.02, 0.03, 2.59, -2.59, -0.02, 0.02, -0.03, 0.03, 2.53, -2.53, 0.0, -0.0, -0.01, -0.02, 0.17, 0.22, -0.0, 0.01, 0.01, 0.01, -0.29, 0.31, -0.0, 0.01, 0.01, 0.01, 0.06, -0.06, -0.0, 0.01, -0.0, 0.0, 0.2, -0.19, -0.0, -0.0, -0.01, -0.0, -0.01, -0.02, -0.04, 0.03], "structure": {"cell_A": [[4.632, 0.0, 0.0], [0.0, 5.618, 0.0], [0.0, 0.0, 44.8]], "symbols": "F F Co Co F F F F Co Co F F F F Co Co F F F F Co Co F F F F Co Co F F F F Co Co F F F F Co Co F F O O Mo Mo O O O O Mo Mo O O O O Mo Mo O O O O Mo Mo O O O O Mo Mo O O", "substrate_atoms": 42, "positions_from_the_learned_potential_A": [[1.4, 3.86, 7.19], [0.91, 1.05, 7.19], [0.14, 5.1, 7.99], [2.17, 2.29, 7.98], [3.23, 0.61, 8.67], [3.72, 3.42, 8.67], [1.41, 2.14, 9.84], [0.9, 4.95, 9.84], [4.6, 3.3, 10.55], [2.35, 0.49, 10.55], [3.22, 4.48, 11.35], [3.73, 1.67, 11.35], [1.41, 0.42, 12.38], [0.91, 3.23, 12.38], [0.0, 1.58, 13.18], [2.32, 4.39, 13.18], [3.23, 2.74, 13.97], [3.72, 5.55, 13.97], [1.41, 4.24, 15.0], [0.91, 1.43, 15.0], [0.0, 5.4, 15.8], [2.32, 2.59, 15.8], [3.23, 0.94, 16.59], [3.72, 3.75, 16.59], [1.41, 2.44, 17.62], [0.91, 5.25, 17.62], [0.0, 3.6, 18.42], [2.32, 0.79, 18.42], [3.23, 4.76, 19.21], [3.72, 1.95, 19.21], [1.38, 0.65, 20.23], [0.94, 3.46, 20.24], [4.61, 1.84, 21.01], [2.33, 4.67, 21.02], [3.32, 3.11, 21.92], [3.63, 0.3, 21.95], [1.31, 4.51, 22.78], [1.0, 1.7, 22.76], [0.07, 0.17, 23.69], [2.28, 2.93, 23.59], [3.48, 1.54, 24.67], [3.53, 4.41, 24.62], [2.38, 5.54, 37.61], [3.03, 2.83, 37.2], [2.33, 1.29, 36.31], [2.39, 4.31, 36.15], [1.23, 2.82, 35.45], [1.2, 0.05, 35.25], [3.53, 1.39, 34.87], [3.64, 4.3, 34.75], [0.02, 2.69, 33.82], [4.6, 0.21, 33.69], [0.99, 4.23, 32.87], [1.09, 1.51, 32.69], [3.39, 2.86, 32.39], [3.29, 0.11, 32.22], [2.28, 4.14, 31.37], [2.36, 1.66, 31.19], [1.33, 0.07, 30.38], [1.22, 2.94, 30.2], [3.53, 4.3, 29.86], [3.65, 1.57, 29.7], [0.05, 5.6, 28.9], [4.6, 3.11, 28.71], [1.07, 1.51, 27.88], [1.16, 4.4, 27.76], [3.48, 0.16, 27.34], [3.39, 2.99, 27.17], [2.26, 1.43, 26.4], [2.32, 4.56, 26.29], [1.5, 2.97, 25.41], [1.2, 0.2, 25.31]], "relaxed_positions_A": [[1.4, 3.86, 7.19], [0.91, 1.05, 7.19], [0.14, 5.1, 7.99], [2.17, 2.29, 7.98], [3.23, 0.61, 8.67], [3.72, 3.42, 8.67], [1.41, 2.14, 9.84], [0.9, 4.95, 9.84], [4.6, 3.3, 10.55], [2.35, 0.49, 10.55], [3.22, 4.48, 11.35], [3.73, 1.67, 11.35], [1.41, 0.42, 12.38], [0.91, 3.23, 12.38], [0.0, 1.58, 13.18], [2.32, 4.39, 13.18], [3.23, 2.74, 13.97], [3.72, 5.55, 13.97], [1.41, 4.24, 15.0], [0.91, 1.43, 15.0], [0.0, 5.4, 15.8], [2.32, 2.59, 15.8], [3.23, 0.94, 16.59], [3.72, 3.75, 16.59], [1.41, 2.44, 17.62], [0.91, 5.25, 17.62], [0.0, 3.6, 18.42], [2.32, 0.79, 18.42], [3.23, 4.76, 19.21], [3.72, 1.95, 19.21], [1.38, 0.65, 20.22], [0.95, 3.45, 20.22], [4.62, 1.84, 21.04], [2.32, 4.67, 21.05], [3.29, 3.07, 21.89], [3.66, 0.27, 21.93], [1.28, 4.51, 22.78], [1.02, 1.69, 22.77], [0.08, 0.19, 23.73], [2.27, 2.96, 23.64], [3.46, 1.53, 24.64], [3.51, 4.4, 24.58], [2.4, 5.51, 37.63], [3.05, 2.81, 37.22], [2.34, 1.27, 36.33], [2.4, 4.29, 36.16], [1.24, 2.79, 35.47], [1.21, 0.03, 35.26], [3.54, 1.37, 34.89], [3.65, 4.28, 34.76], [0.03, 2.67, 33.84], [4.61, 0.18, 33.71], [1.0, 4.21, 32.89], [1.11, 1.49, 32.71], [3.4, 2.83, 32.41], [3.31, 0.09, 32.24], [2.3, 4.12, 31.38], [2.37, 1.64, 31.21], [1.35, 0.05, 30.39], [1.23, 2.93, 30.23], [3.55, 4.28, 29.88], [3.66, 1.56, 29.73], [0.05, 5.58, 28.89], [4.62, 3.09, 28.72], [1.07, 1.49, 27.9], [1.16, 4.38, 27.76], [3.47, 0.14, 27.38], [3.38, 2.99, 27.17], [2.26, 1.41, 26.41], [2.33, 4.55, 26.3], [1.46, 2.96, 25.42], [1.17, 0.19, 25.32]], "largest_force_eV_per_A": 0.074}, "notes_on_the_results": {"warnings": ["CoF₂'s d shells can be filled in several ways of nearly equal energy, and no lower one was sought, in the bulk or in a slab. Its gap and the work are less sure for that."]}, "run_times": ["structure search with the learned potential PET-MAD and D3 (72 atoms): 162 s on 16 vCPUs (AMD EPYC).", "r²SCAN+rVV10 potentials and edges of a bulk crystal in our DFT code (6 atoms): 6 s on 16 vCPUs (AMD EPYC).", "HSE06 band edges of a bulk crystal in our DFT code (6 atoms): 8 s on 16 vCPUs (AMD EPYC).", "r²SCAN+rVV10 relaxation of a slab in our DFT code, 3 runs (30 to 72 atoms): 58 to 770 s each on 16 vCPUs (AMD EPYC, Intel Xeon).", "r²SCAN+rVV10 single point of a slab in our DFT code, 3 runs (30 to 72 atoms): 32 to 745 s each on 16 vCPUs (AMD EPYC, Intel Xeon)."]}